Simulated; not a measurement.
{"formula": "RaGdCuTe3", "space_group": "Cmcm", "property": "Bader charges", "method": {"name": "r²SCAN+rVV10, with Bader's analysis of the density", "program": "our DFT code", "known_error": "In our tests on over 100 crystals, our DFT code's and VASP's mean charges of an element differed by 0.01 e in the median, and by about 0.3 e at most, in perchlorates, where our DFT code's match a calculation with all the electrons."}, "notes": ["Sites are numbered by element in the order of the structure's list, and are given only where an element's atoms differ by 0.05 e or more.", "A Bader charge is not an oxidation state: in a salt it's usually smaller, and in an alloy it also counts how the atoms share the space.", "Our own script averages the atoms' charges, and gives any maximum of the density on a bond between two like atoms of a non-metal or metalloid to those atoms.", "The values leave out spin–orbit coupling.", "The remaining notes are on the crystal's structure and ground state.", "Nearly all the compounds of Ra from which the hull is built are copies of like elements' compounds, so a missing competing phase is likelier than usual.", "Without spin–orbit coupling, a narrow gap in r²SCAN+rVV10 of a compound of Sb, Te, Hg or Tl can be too wide as well as too narrow.", "With spin–orbit coupling a gap in r²SCAN+rVV10 is usually too narrow, so it needn't be nearer the real one than the gap without.", "r²SCAN+rVV10 can choose the wrong magnetic order, or give one to a crystal that really has none."], "caution": "The crystal's structure or ground state is in some doubt; see the notes after the results.", "structure": {"cell": {"a": 4.466, "b": 15.094, "c": 11.478}, "sites": [["Ra", "4c", 0, 0.2533, 0.25], ["Gd", "4a", 0, 0, 0], ["Cu", "4c", 0, 0.535, 0.25], ["Te", "4c", 0, 0.9354, 0.25], ["Te", "8f", 0, 0.3646, 0.561]], "relaxed_in": "r²SCAN+rVV10", "starting_structure": "a guess, made by putting other elements into another crystal's structure, with its cell estimated from like compounds, by learned potentials and a fit to DFT's volumes"}, "values": {"mean_charges_e": {"Ra": 1.45, "Gd": 1.74, "Cu": 0.17, "Te": -1.12}, "charges_of_unlike_sites_e": {"Te1": -1.08, "Te2": -1.14}, "mean_basin_volumes_Å3": {"Ra": 32.0, "Gd": 18.4, "Cu": 16.5, "Te": 42.2}}, "ground_state": {"method": "r²SCAN+rVV10", "program": "our DFT code", "energy_above_hull_meV_per_atom": 0, "magnetic_order": "antiferromagnetic", "kind_of_order_is_decided_in_this_method": false}, "notes_on_the_results": {"notes": ["The remaining notes are on the crystal's structure and ground state.", "The magnetic order is undecided, since the lowest states are too close to rank with confidence.", "The gap depends on the order: in r²SCAN+rVV10 and on the same k-points, another state, with a net moment of 7.0 μB per formula unit, has a gap that is 0.24 eV narrower.", "The ground state's band edges weren't searched for again with spin–orbit coupling, so its gap with that may be too wide."]}, "run_times": {"this_property": ["Our DFT code, r²SCAN+rVV10 single point with Bader charges (24 atoms, 72 k-points, spin-polarised): 4.6 min on 16 vCPUs (Intel Xeon)."]}}